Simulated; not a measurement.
{"series": "Adsorption of H2S and the thiols, RSH, on bare monoclinic WO₃(001)", "what_changes": "the group R", "about": "These values are gathered from the members' own records, and the series may have further members that aren't given here. A pair of members is compared in the methods that have both. The methods disagree on it if two put it in opposite orders, each by more than any stated margin, and it's otherwise too close to tell if one is within that margin. Signs are counted likewise. A percentage is null where the mean size is within the margin. Agreement between methods doesn't show that they're right.", "quantities": [{"quantity": "adsorption energy, in eV", "methods_and_checks": ["Plane-wave PAW DFT, with one adsorbate in a periodic slab's cell. A learned potential proposed the poses, r²SCAN+rVV10 relaxed the best, and the other functionals took its lowest structure, which they relaxed again on metals and left as it was elsewhere, so another form may be lower in them. Each value is for the lowest structure found in which the adsorbate stays whole, counted from the clean slab and the free adsorbate, and is negative for binding. A member that reacted in every start, or in effect in its lowest structure, is missing. Reactions weren't searched for and no barrier was calculated, so a member with no remark on a lower product may be only metastable too. Members can also differ in their cell, as each one's coverage shows, and unlike surfaces in their slab's thickness and in how fully they're ended."], "members": [{"member": "H2S", "note": "0.9 per nm²; S bonded to the surface's W at 2.82 Å, hydrogen-bonded; its class is unchecked against measurements", "r²SCAN+rVV10": -0.88, "rev-vdW-DF2": -0.78, "RPBE-D3": -0.69, "HSE06-D3": -0.9, "ωB97M-V": -0.79}, {"member": "MeSH", "note": "0.9 per nm²; S bonded to the surface's W at 2.80 Å; its class is unchecked against measurements", "r²SCAN+rVV10": -1.09, "rev-vdW-DF2": -0.93, "RPBE-D3": -0.87, "HSE06-D3": -1.08, "ωB97M-V": -1.02}, {"member": "EtSH", "note": "0.9 per nm²; S bonded to the surface's W at 2.80 Å; its class is unchecked against measurements", "r²SCAN+rVV10": -1.14, "rev-vdW-DF2": -0.97, "RPBE-D3": -0.93, "HSE06-D3": -1.15, "ωB97M-V": -1.08}, {"member": "BuSH", "note": "0.9 per nm²; S bonded to the surface's W at 2.82 Å; its class is unchecked against measurements", "r²SCAN+rVV10": -1.25, "rev-vdW-DF2": -1.07, "RPBE-D3": -1.1, "HSE06-D3": -1.31, "ωB97M-V": -1.23}, {"member": "HexSH", "note": "0.9 per nm²; S bonded to the surface's W at 2.82 Å; its class is unchecked against measurements", "r²SCAN+rVV10": -1.44, "rev-vdW-DF2": -1.19, "RPBE-D3": -1.2, "HSE06-D3": -1.5, "ωB97M-V": -1.4}, {"member": "PhSH", "note": "0.9 per nm²; S bonded to the surface's W at 2.84 Å; its class is unchecked against measurements", "r²SCAN+rVV10": -1.08, "rev-vdW-DF2": -0.92, "RPBE-D3": -0.9, "HSE06-D3": -1.2, "ωB97M-V": -1.08}], "agreement": {"margin": 0.05, "all methods": {"on_each_member's_sign": {"agree": 6, "disagree": 0}, "on_each_pair's_order": {"agree": 12, "disagree": 0, "too_close_to_tell": 3}}, "rev-vdW-DF2 against r²SCAN+rVV10": {"on_each_member's_sign": {"agree": 6, "disagree": 0}, "on_each_pair's_order": {"agree": 12, "disagree": 0, "too_close_to_tell": 3}, "mean_difference": 0.17, "mean_absolute_difference_as_percent_of_the_mean_size": 14.8, "mean_absolute_difference_in_changes_between_members_as_percent_of_their_mean_size": 24.4}, "RPBE-D3 against r²SCAN+rVV10": {"on_each_member's_sign": {"agree": 6, "disagree": 0}, "on_each_pair's_order": {"agree": 12, "disagree": 0, "too_close_to_tell": 3}, "mean_difference": 0.198, "mean_absolute_difference_as_percent_of_the_mean_size": 17.3, "mean_absolute_difference_in_changes_between_members_as_percent_of_their_mean_size": 17.6}, "HSE06-D3 against r²SCAN+rVV10": {"on_each_member's_sign": {"agree": 6, "disagree": 0}, "on_each_pair's_order": {"agree": 12, "disagree": 0, "too_close_to_tell": 3}, "mean_difference": -0.0433, "mean_absolute_difference_as_percent_of_the_mean_size": 4.1, "mean_absolute_difference_in_changes_between_members_as_percent_of_their_mean_size": 25.0}, "ωB97M-V against r²SCAN+rVV10": {"on_each_member's_sign": {"agree": 6, "disagree": 0}, "on_each_pair's_order": {"agree": 12, "disagree": 0, "too_close_to_tell": 3}, "mean_difference": 0.0467, "mean_absolute_difference_as_percent_of_the_mean_size": 4.1, "mean_absolute_difference_in_changes_between_members_as_percent_of_their_mean_size": 18.5}}}]}